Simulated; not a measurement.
{"series": "Paramagnetic defects on a site of Hf in hafnon, HfSiO₄, at the charge +2", "what_changes": "what is there (a small v is a vacancy)", "about": "These values are gathered from the members' own records, and the series may have further members that aren't given here. A pair of members is compared in the methods that have both. The methods disagree on it if two put it in opposite orders, each by more than any stated margin, and it's otherwise too close to tell if one is within that margin. Signs are counted likewise. A percentage is null where the mean size is within the margin. Agreement between methods doesn't show that they're right.", "quantities": [{"quantity": "the principal hyperfine coupling of ¹⁷⁷Hf, for the shell and along the axis where it's largest in HSE06, in MHz", "methods_and_checks": ["These are calculated by DFT in VASP, in HSE06, a dielectric-dependent PBE0, r²SCAN and PBEsol, all at HSE06's static structure, with no spin–orbit coupling. Even in the hybrids, a small isotropic part can be off by tens of per cent or more for that reason, as each record's tests on radicals show. Each cell has one k-point. For the same spin density a coupling goes as 1/S. Against measured couplings, HSE06's median error in size was 7% for nuclei other than transition-metal guests' own, which passed our check, and 39% for those, which missed it: d³ and d⁵ ions were too small, and the d⁷ and d⁸ ions of Co, Ni and Cu too large."], "members": [{"member": "Mn_Hf, S = 5/2", "note": "another state is close", "HSE06": 2.44, "DD-PBE0": 2.43, "r²SCAN": 2.38, "PBEsol": 2.59}, {"member": "Si_Hf, S = 1", "note": "perhaps not the lowest state", "HSE06": -8.52, "DD-PBE0": -8.7, "r²SCAN": -7.86, "PBEsol": -6.12}, {"member": "v_Hf, S = 1", "note": "perhaps not the lowest state", "HSE06": -6.87, "DD-PBE0": -6.87, "r²SCAN": -6.85, "PBEsol": -5.72}], "agreement": {"margin": 1.0, "all methods": {"on_each_member's_sign": {"agree": 3, "disagree": 0}, "on_each_pair's_order": {"agree": 2, "disagree": 0, "too_close_to_tell": 1}}, "DD-PBE0 against HSE06": {"on_each_member's_sign": {"agree": 3, "disagree": 0}, "on_each_pair's_order": {"agree": 3, "disagree": 0}, "mean_difference": -0.0633, "mean_absolute_difference_as_percent_of_the_mean_size": 1.1, "mean_absolute_difference_in_changes_between_members_as_percent_of_their_mean_size": 1.6}, "r²SCAN against HSE06": {"on_each_member's_sign": {"agree": 3, "disagree": 0}, "on_each_pair's_order": {"agree": 3, "disagree": 0}, "mean_difference": 0.207, "mean_absolute_difference_as_percent_of_the_mean_size": 4.2, "mean_absolute_difference_in_changes_between_members_as_percent_of_their_mean_size": 6.6}, "PBEsol against HSE06": {"on_each_member's_sign": {"agree": 3, "disagree": 0}, "on_each_pair's_order": {"agree": 2, "disagree": 0, "too_close_to_tell": 1}, "mean_difference": 1.23, "mean_absolute_difference_as_percent_of_the_mean_size": 20.8, "mean_absolute_difference_in_changes_between_members_as_percent_of_their_mean_size": 20.5}}}, {"quantity": "the principal hyperfine coupling of ¹⁷O, for the shell and along the axis where it's largest in HSE06, in MHz", "methods_and_checks": ["These are calculated by DFT in VASP, in HSE06, a dielectric-dependent PBE0, r²SCAN and PBEsol, all at HSE06's static structure, with no spin–orbit coupling. Even in the hybrids, a small isotropic part can be off by tens of per cent or more for that reason, as each record's tests on radicals show. Each cell has one k-point. For the same spin density a coupling goes as 1/S. Against measured couplings, HSE06's median error in size was 7% for nuclei other than transition-metal guests' own, which passed our check, and 39% for those, which missed it: d³ and d⁵ ions were too small, and the d⁷ and d⁸ ions of Co, Ni and Cu too large."], "members": [{"member": "Mn_Hf, S = 5/2", "note": "another state is close", "HSE06": -53.3, "DD-PBE0": -54.2, "r²SCAN": -55.3, "PBEsol": -38.6}, {"member": "Si_Hf, S = 1", "note": "perhaps not the lowest state", "HSE06": -152.0, "DD-PBE0": -155.0, "r²SCAN": -159.0, "PBEsol": -90.8}, {"member": "v_Hf, S = 1", "note": "perhaps not the lowest state", "HSE06": -152.0, "DD-PBE0": -154.0, "r²SCAN": -167.0, "PBEsol": -104.0}], "agreement": {"margin": 1.0, "all methods": {"on_each_member's_sign": {"agree": 3, "disagree": 0}, "on_each_pair's_order": {"agree": 2, "disagree": 0, "too_close_to_tell": 1}}, "DD-PBE0 against HSE06": {"on_each_member's_sign": {"agree": 3, "disagree": 0}, "on_each_pair's_order": {"agree": 2, "disagree": 0, "too_close_to_tell": 1}, "mean_difference": -1.97, "mean_absolute_difference_as_percent_of_the_mean_size": 1.7, "mean_absolute_difference_in_changes_between_members_as_percent_of_their_mean_size": 2.1}, "r²SCAN against HSE06": {"on_each_member's_sign": {"agree": 3, "disagree": 0}, "on_each_pair's_order": {"agree": 2, "disagree": 0, "too_close_to_tell": 1}, "mean_difference": -8.0, "mean_absolute_difference_as_percent_of_the_mean_size": 6.7, "mean_absolute_difference_in_changes_between_members_as_percent_of_their_mean_size": 13.2}, "PBEsol against HSE06": {"on_each_member's_sign": {"agree": 3, "disagree": 0}, "on_each_pair's_order": {"agree": 2, "disagree": 0, "too_close_to_tell": 1}, "mean_difference": 41.3, "mean_absolute_difference_as_percent_of_the_mean_size": 34.7, "mean_absolute_difference_in_changes_between_members_as_percent_of_their_mean_size": 47.1}}}, {"quantity": "the principal hyperfine coupling of ²⁹Si, for the shell and along the axis where it's largest in HSE06, in MHz", "methods_and_checks": ["These are calculated by DFT in VASP, in HSE06, a dielectric-dependent PBE0, r²SCAN and PBEsol, all at HSE06's static structure, with no spin–orbit coupling. Even in the hybrids, a small isotropic part can be off by tens of per cent or more for that reason, as each record's tests on radicals show. Each cell has one k-point. For the same spin density a coupling goes as 1/S. Against measured couplings, HSE06's median error in size was 7% for nuclei other than transition-metal guests' own, which passed our check, and 39% for those, which missed it: d³ and d⁵ ions were too small, and the d⁷ and d⁸ ions of Co, Ni and Cu too large."], "members": [{"member": "Mn_Hf, S = 5/2", "note": "another state is close", "HSE06": 10.1, "DD-PBE0": 10.2, "r²SCAN": 9.75, "PBEsol": 7.88}, {"member": "Si_Hf, S = 1", "note": "perhaps not the lowest state", "HSE06": 15.7, "DD-PBE0": 15.7, "r²SCAN": 16.2, "PBEsol": 12.5}, {"member": "v_Hf, S = 1", "note": "perhaps not the lowest state", "HSE06": 16.7, "DD-PBE0": 16.7, "r²SCAN": 17.4, "PBEsol": 14.8}], "agreement": {"margin": 1.0, "all methods": {"on_each_member's_sign": {"agree": 3, "disagree": 0}, "on_each_pair's_order": {"agree": 2, "disagree": 0, "too_close_to_tell": 1}}, "DD-PBE0 against HSE06": {"on_each_member's_sign": {"agree": 3, "disagree": 0}, "on_each_pair's_order": {"agree": 2, "disagree": 0, "too_close_to_tell": 1}, "mean_difference": 0.0333, "mean_absolute_difference_as_percent_of_the_mean_size": 0.2, "mean_absolute_difference_in_changes_between_members_as_percent_of_their_mean_size": 1.5}, "r²SCAN against HSE06": {"on_each_member's_sign": {"agree": 3, "disagree": 0}, "on_each_pair's_order": {"agree": 2, "disagree": 0, "too_close_to_tell": 1}, "mean_difference": 0.283, "mean_absolute_difference_as_percent_of_the_mean_size": 3.6, "mean_absolute_difference_in_changes_between_members_as_percent_of_their_mean_size": 15.9}, "PBEsol against HSE06": {"on_each_member's_sign": {"agree": 3, "disagree": 0}, "on_each_pair's_order": {"agree": 2, "disagree": 0, "too_close_to_tell": 1}, "mean_difference": -2.44, "mean_absolute_difference_as_percent_of_the_mean_size": 17.2, "mean_absolute_difference_in_changes_between_members_as_percent_of_their_mean_size": 19.7}}}]}